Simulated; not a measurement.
{"material": "Fm-3m NiSi₂(111) on P6₃mc ZnO(0001)A", "family": "metals on semiconductors and insulators", "design": {"substrate": "ZnO", "film": "NiSi2", "fit": 1}, "method": "One abrupt interface between two stoichiometric slabs in vacuum, at 0 K, with the film strained to the substrate. Indices are on the axes of each space group's standard setting. Each crystal was relaxed beforehand in r²SCAN+rVV10 in VASP. The learned potential PET-MAD ranked its faces and endings, and with D3 chose the arrangement, and but for magnetic metals and some other magnets set the film's thinning and inner displacements and each slab's far face, which DFT holds as they are. r²SCAN+rVV10 in our DFT code (PAW, 480 eV, dipole correction) relaxed up to 6 Å on each side of the interface, and the same atoms of each slab alone, for up to three pairs of endings. The values are those of the pair with the highest work of separation less the cost of its two cuts, which is the potential's less what the bare slabs gain in DFT. Band edges are those of the unstrained bulk crystals in HSE06, plus any spin–orbit shift from r²SCAN in VASP, lined up by the atoms' potentials in each slab's middle, and followed to the interface along any field there.", "check_against_measurements": {"summary": "The barriers were compared with published measurements on 249 pairs, whatever face was measured and with a pair's two barriers related by its measured gap, and were 0.45 eV off for electrons and 0.53 for holes (root mean square), with the largest misses on wide gaps. Their differences between two substrates under one metal beat predicting none, though for electrons only narrowly without the gaps of over 5 eV, but those between two metals on one substrate didn't: they were 0.44 eV off against 0.38, though 70% of those measured at 0.2 eV or more had the right sign. The works were compared with those of 62 pairs, mostly from liquid drops on ceramics or glass and then raised by 28% (the median by which the solid metals' calculated surface energies exceed their liquids' measured surface tensions), and were 0.76 J/m² too high on average, most of all on nitrides, SiC and diamond, and their differences were worse than predicting none (1.04 against 0.54 J/m²). The dipole is unchecked. Where two metals' barriers were calculated to differ by 0.65 eV or more, the measured difference was typically a third of that, so a ranking of metals is the calculation's, and may not hold in real contacts. The 25 electron barriers that were calculated at 0.6 eV or less, with 1.5 eV or more for holes, were 0.5 eV too low on average. About a fifth of the library was added after this comparison: most of its magnets, ordered alloys and semimetals, every crystal of over 24 atoms, and those with Pr, Nd or a noble gas. Eleven electron barriers with those metals, seven of them Cr's, were then 0.77 eV off, or 0.43 without Cr on BN, which was 2.2 eV too low. Three more were stopped unfinished.", "properties": {"electron barrier": {"bar": "missed, with an error in a change of substrate of 0.63 eV, against a bar of 0.40 and 1.31 for predicting no change", "least_change_taken_as_resolved": "0.65 eV"}, "hole barrier": {"bar": "missed, with an error in a change of substrate of 0.80 eV, against a bar of 0.40 and 1.71 for predicting no change", "least_change_taken_as_resolved": "0.8 eV"}}, "failed": {"a barrier's change between two metals on one substrate": "an error of 0.44 eV, against a bar of 0.40 and 0.38 for predicting no change", "work of separation": "an error in a change of 1.04 J/m², against a bar of 0.45 and 0.54 for predicting no change"}}, "known_limit": "Against measurements of liquid metals on crystals with a gap, this method's works of separation did worse than predicting no change. They are those of ideal, clean faces, and can be many times the measured ones, above all on diamond, SiC and nitrides.", "warnings": ["Nothing tests how far the two crystals would react in time, or whether this interface could be grown. Other faces, endings or oxygen contents can give very different values."], "caution": "Some of these results are doubtful; see the notes after them.", "substrate": {"formula": "ZnO", "space_group": "P6_3mc", "lattice_lengths_A": [3.232, 3.232, 5.202], "face": "(0001)A", "cells_in_the_ending": 4, "outer_planes_before_relaxing": "Zn₃, O₄ at 0.6 Å, Zn₄ at 2.6 Å", "on_the_relaxed_bare_face": "each element's outermost atom lies at a depth of 0.0 Å for Zn and 0.2 Å for O", "hse06_gap_eV": 2.52, "r2scan_rvv10_gap_without_spin_orbit_coupling_eV": 1.19, "spin_orbit_coupling_included": true, "bare_ionisation_energy_eV": 6.13, "bare_electron_affinity_eV": 3.61}, "film": {"formula": "NiSi2", "space_group": "Fm-3m", "lattice_lengths_A": [5.375, 5.375, 5.375], "face": "(111)", "cells_in_the_ending": 1, "outer_planes_before_relaxing": "Si, Ni at 0.8 Å, Si at 1.6 Å", "on_the_relaxed_bare_face": "each element's outermost atom lies at a depth of 0.0 Å for Si and 0.8 Å for Ni", "note": "The lattice lengths are the unstrained crystal's, and the bare levels the strained film's.", "bare_work_function_eV": 4.54}, "fit": "3 cells of NiSi₂(111) on 4 of ZnO(0001)A, with [11-2] along [11-20], in 36.2 Å² and 108 atoms; the film is strained by −1.8% and −1.8% in the plane and +1.5% along its normal", "values": {"electron_barrier_eV": -0.24, "hole_barrier_eV": 2.76, "work_of_separation_J_per_m2": 2.22, "shortest_distance_across_A": 1.66, "interface_dipole_eV": 1.17}, "standard_errors": {"electron_barrier_eV": 0.24, "hole_barrier_eV": 0.24, "interface_dipole_eV": 0.24}, "definitions": {"electron_barrier_eV": "The substrate's conduction edge less the Fermi level.", "hole_barrier_eV": "The Fermi level less the substrate's valence edge.", "work_of_separation_J_per_m2": "The energy to part the interface into two relaxed slabs, with the film still strained.", "shortest_distance_across_A": "The shortest distance between an atom of the substrate and one of the film.", "interface_dipole_eV": "How far joining raises the film's levels against the substrate's, from where a common vacuum level puts them.", "standard_errors": "Rough allowances for tied endings, a field in a slab, charge in r²SCAN's bands or a semimetal's gap on the k-mesh. They aren't statistical, and leave out the method's own error."}, "search": ["the learned potential PET-MAD, with D3's dispersion, relaxed 32 placings of 2 pairs of endings, and has a work of separation of 2.46 J/m² for this one", "ZnO(0001)A is made neutral by a partly filled outer plane, and ends, before relaxing and in 4 cells of its face, in Zn₃, O₄ at 0.6 Å, Zn₄ at 2.6 Å", "NiSi₂ ends, before relaxing and in one cell of its face, in Si, Ni at 0.8 Å, Si at 1.6 Å"], "other_endings": ["in the same DFT with ZnO ending in O, Zn₄ at 2.0 Å, O₄ at 2.6 Å, which ranks 0.10 J/m² behind: electron barrier 0.22 eV, hole barrier 2.30 eV, dipole −0.56 eV and work of separation 2.15 J/m², with a bare ionisation energy of 7.41 eV for ZnO and Si–O nearest across (its joined cell's furthest atom, of O, moved 1.87 Å; less sure, for charge in r²SCAN's own bands, states deep in a bare slab's gap, a rearranged joined cell and a rearranged bare slab)"], "bonding": "shortest distance across 1.66 Å (Si–O, the film's atom first); contacts within 1.17 times their covalent radii and 0.7 Å of both atoms' shortest: Si–O 8.3 per nm² at 1.66–1.71 Å, Si–Zn 8.3 per nm² at 2.27–2.72 Å, Ni–Zn 5.5 per nm² at 2.55–2.61 Å", "structure": {"cell_A": [[6.464, 0.0, 0.0], [-3.232, 5.598, 0.0], [0.0, 0.0, 50.4]], "symbols": "Zn O O O O Zn Zn Zn Zn O O O O Zn Zn Zn Zn O O O O Zn Zn Zn Zn O O O O Zn Zn Zn Zn O O O O Zn Zn Zn Zn O O O O Zn Zn Zn Zn O O O O Zn Zn Zn Zn O O O O Zn Zn Zn Zn O O O O Zn Zn Zn Si Ni Si Si Ni Si Si Ni Si Si Ni Si Si Ni Si Si Ni Si Si Ni Si Si Ni Si Si Ni Si Si Ni Si Si Ni Si Si Ni Si", "substrate_atoms": 72, "positions_from_the_learned_potential_A": [[-1.61, 2.81, 7.67], [4.85, 1.05, 8.5], [3.32, 3.68, 8.5], [1.62, 0.94, 8.58], [-0.1, 3.69, 8.5], [1.62, 4.67, 8.9], [3.12, 1.81, 9.28], [-1.62, 4.8, 9.28], [0.11, 1.8, 9.27], [1.62, 4.66, 10.98], [3.23, 1.87, 11.22], [-1.62, 4.66, 11.22], [-0.01, 1.87, 11.22], [4.85, 0.89, 11.77], [3.19, 3.75, 11.77], [1.61, 0.93, 11.81], [0.04, 3.75, 11.77], [4.85, 0.93, 13.76], [3.23, 3.73, 13.76], [1.62, 0.93, 13.76], [-0.0, 3.73, 13.76], [1.62, 4.66, 14.38], [3.23, 1.87, 14.38], [-1.62, 4.66, 14.38], [-0.0, 1.87, 14.38], [1.62, 4.66, 16.36], [3.23, 1.87, 16.36], [-1.62, 4.66, 16.36], [-0.0, 1.87, 16.36], [4.85, 0.93, 16.98], [3.23, 3.73, 16.98], [1.62, 0.93, 16.98], [-0.0, 3.73, 16.98], [4.85, 0.93, 18.96], [3.23, 3.73, 18.96], [1.62, 0.93, 18.96], [-0.0, 3.73, 18.96], [1.62, 4.66, 19.58], [3.23, 1.87, 19.58], [-1.62, 4.66, 19.58], [-0.0, 1.87, 19.58], [1.62, 4.66, 21.56], [3.23, 1.87, 21.56], [-1.62, 4.66, 21.56], [-0.0, 1.87, 21.56], [4.85, 0.93, 22.18], [3.23, 3.73, 22.18], [1.62, 0.93, 22.18], [-0.0, 3.73, 22.18], [4.85, 0.93, 24.16], [3.23, 3.73, 24.16], [1.62, 0.93, 24.16], [-0.0, 3.73, 24.16], [1.62, 4.66, 24.78], [3.23, 1.87, 24.78], [-1.62, 4.66, 24.78], [-0.0, 1.87, 24.78], [1.59, 4.64, 26.73], [3.26, 1.91, 26.77], [-1.61, 4.68, 26.86], [-0.02, 1.83, 26.78], [4.82, 0.9, 27.34], [3.2, 3.75, 27.35], [1.65, 0.99, 27.38], [0.0, 3.69, 27.35], [4.55, 0.52, 29.25], [2.95, 3.96, 29.42], [1.78, 1.09, 29.34], [0.29, 3.65, 29.36], [3.36, 1.9, 30.34], [-1.72, 4.84, 29.86], [0.37, 1.91, 30.4], [3.1, 0.75, 42.73], [4.18, 2.62, 41.94], [2.02, 2.62, 41.19], [4.18, 2.61, 39.65], [2.02, 2.61, 38.82], [3.1, 0.75, 38.04], [2.03, 2.61, 36.5], [3.11, 0.72, 35.73], [4.16, 2.6, 34.92], [3.09, 0.71, 33.37], [4.12, 2.53, 32.67], [1.5, 4.64, 29.98], [-0.13, 2.62, 42.73], [0.94, 4.48, 41.94], [-1.21, 4.48, 41.19], [0.95, 4.48, 39.65], [-1.21, 4.48, 38.82], [-0.13, 2.61, 38.04], [-1.22, 4.48, 36.51], [-0.13, 2.63, 35.72], [0.96, 4.47, 34.83], [-0.11, 2.64, 33.38], [1.04, 4.45, 32.45], [-1.23, 4.43, 32.03], [3.1, 4.48, 42.73], [0.94, 0.75, 41.94], [5.25, 0.75, 41.19], [0.95, 0.75, 39.65], [5.25, 0.75, 38.82], [3.1, 4.48, 38.04], [5.26, 0.75, 36.51], [3.09, 4.48, 35.71], [0.95, 0.76, 34.94], [3.11, 4.44, 33.36], [0.94, 0.78, 32.7], [5.3, 0.78, 31.94]], "relaxed_positions_A": [[-1.61, 2.81, 7.67], [4.85, 1.05, 8.5], [3.32, 3.68, 8.5], [1.62, 0.94, 8.58], [-0.1, 3.69, 8.5], [1.62, 4.67, 8.9], [3.12, 1.81, 9.28], [-1.62, 4.8, 9.28], [0.11, 1.8, 9.27], [1.62, 4.66, 10.98], [3.23, 1.87, 11.22], [-1.62, 4.66, 11.22], [-0.01, 1.87, 11.22], [4.85, 0.89, 11.77], [3.19, 3.75, 11.77], [1.61, 0.93, 11.81], [0.04, 3.75, 11.77], [4.85, 0.93, 13.76], [3.23, 3.73, 13.76], [1.62, 0.93, 13.76], [0.0, 3.73, 13.76], [1.62, 4.66, 14.38], [3.23, 1.87, 14.38], [-1.62, 4.66, 14.38], [0.0, 1.87, 14.38], [1.62, 4.66, 16.36], [3.23, 1.87, 16.36], [-1.62, 4.66, 16.36], [0.0, 1.87, 16.36], [4.85, 0.93, 16.98], [3.23, 3.73, 16.98], [1.62, 0.93, 16.98], [0.0, 3.73, 16.98], [4.85, 0.93, 18.96], [3.23, 3.73, 18.96], [1.62, 0.93, 18.96], [0.0, 3.73, 18.96], [1.62, 4.66, 19.58], [3.23, 1.87, 19.58], [-1.62, 4.66, 19.58], [0.0, 1.87, 19.58], [1.62, 4.66, 21.56], [3.23, 1.87, 21.56], [-1.62, 4.66, 21.56], [0.0, 1.87, 21.56], [4.85, 0.93, 22.18], [3.23, 3.73, 22.18], [1.62, 0.93, 22.18], [0.0, 3.73, 22.18], [4.85, 0.93, 24.16], [3.23, 3.73, 24.16], [1.62, 0.93, 24.16], [0.0, 3.73, 24.16], [1.62, 4.66, 24.78], [3.23, 1.87, 24.78], [-1.62, 4.66, 24.78], [0.0, 1.87, 24.78], [1.59, 4.63, 26.72], [3.27, 1.9, 26.76], [-1.62, 4.68, 26.85], [-0.02, 1.82, 26.78], [4.83, 0.89, 27.36], [3.2, 3.75, 27.37], [1.65, 1.0, 27.39], [0.0, 3.69, 27.34], [4.58, 0.49, 29.27], [2.96, 3.93, 29.41], [1.8, 1.1, 29.34], [0.28, 3.64, 29.34], [3.38, 1.89, 30.34], [-1.73, 4.84, 29.87], [0.4, 1.93, 30.43], [3.09, 0.76, 42.75], [4.17, 2.63, 41.96], [2.01, 2.63, 41.21], [4.17, 2.62, 39.67], [2.01, 2.62, 38.84], [3.09, 0.76, 38.05], [2.02, 2.62, 36.51], [3.1, 0.72, 35.74], [4.15, 2.61, 34.92], [3.09, 0.72, 33.37], [4.14, 2.55, 32.68], [1.5, 4.6, 29.99], [-0.14, 2.63, 42.75], [0.93, 4.49, 41.96], [-1.22, 4.49, 41.21], [0.94, 4.49, 39.67], [-1.22, 4.49, 38.84], [-0.14, 2.62, 38.05], [-1.23, 4.49, 36.54], [-0.14, 2.66, 35.73], [0.97, 4.49, 34.81], [-0.09, 2.66, 33.38], [1.06, 4.46, 32.41], [-1.21, 4.45, 32.05], [3.09, 4.5, 42.75], [0.93, 0.76, 41.96], [5.24, 0.76, 41.21], [0.94, 0.76, 39.67], [5.24, 0.76, 38.84], [3.09, 4.49, 38.05], [5.25, 0.77, 36.52], [3.09, 4.5, 35.73], [0.94, 0.78, 34.94], [3.1, 4.43, 33.37], [0.92, 0.77, 32.72], [5.3, 0.81, 31.93]], "largest_force_eV_per_A": 0.01}, "notes_on_the_results": {"warnings": ["Alone, the slab of ZnO carries a field, by which its bare levels were moved 0.72 eV.", "Alone, the slab of ZnO has states deep in its gap, as a face that isn't fully reconstructed does. Its bare levels, the dipole and the work may therefore be far from a real surface's, and so may the line-up where the crystals hardly bond.", "The Fermi level has reached r²SCAN's own conduction band, whose carriers hold it back, so the barriers are less sure. The edges are read just behind the relaxed atoms.", "A negative barrier's size isn't reliable, since the edges were corrected after the charge had settled, and the k-mesh misses the band's extremum. It means that there is little or no barrier, and that the other is about the gap.", "The joined cell has rearranged, moving an atom of Si in NiSi₂ by 2.7 Å, and another search could end elsewhere.", "The crystals have begun to react or mix, and the values include that. These atoms have lost at least half of their shortest bonds to their own crystal, and are bonded to the other: 1 Si of NiSi₂ (from Ni to O)."]}, "run_times": ["structure search with the learned potential PET-MAD and D3 (108 atoms): 241 s on 16 vCPUs (Intel Xeon).", "r²SCAN+rVV10 potentials and edges of a bulk crystal in our DFT code (4 atoms): 4 s on 16 vCPUs (AMD EPYC).", "HSE06 band edges of a bulk crystal in our DFT code (4 atoms): 13 s on 16 vCPUs (Intel Xeon).", "r²SCAN+rVV10 relaxation of a slab in our DFT code, 5 runs (36 to 108 atoms): 37 to 333 s each on 16 vCPUs (AMD EPYC).", "r²SCAN+rVV10 single point of a slab in our DFT code, 5 runs (36 to 108 atoms): 27 to 244 s each on 16 vCPUs (AMD EPYC)."]}